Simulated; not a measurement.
{"series": "Wet etching by OH⁻, with 2 further water molecules: Si(OH)₃ bound to N", "what_changes": "the group that leaves", "about": "These values are gathered from the members' own records, and the series may have further members that aren't given here. A pair of members is compared in the methods that have both. The methods disagree on it if two put it in opposite orders, each by more than any stated margin, and it's otherwise too close to tell if one is within that margin. Signs are counted likewise. A percentage is null where the mean size is within the margin. Agreement between methods doesn't show that they're right.", "quantities": [{"quantity": "the free-energy barrier at 25 °C, in kJ/mol, as the largest rise from the separate reactants, their complex or an intermediate", "methods_and_checks": ["Each cluster is a free molecule, whose name gives the bond that breaks after a dash, or as atoms 1 and 2 of its SMILES, and one step's rate isn't a film's etch rate. The functionals' values are def2-TZVPD single points by PySCF 2.15.1, in SMD water unless another continuum is named, on B3LYP-D4's structures, which a learned potential proposed, and with B3LYP-D4's vibrations. Any CCSD(T) is Psi4 1.11's DLPNO, with MP2's correction to the basis limit and ωB97M-V's solvation. The separate reactants are the cluster alone, and the etchant with its waters, each at 1 mol/L but for water, which is pure. Every method's barrier is along the path whose top is the lowest found by ωB97M-V, though it may start from a minimum beside that path, and every method's highest free energy is on that same path, which needn't be the lowest by the other methods. These calculations missed their check against measurements. ωB97M-V's barriers are 13 kJ/mol (17%) off on average for molecules in water, and order 49 of 53 clearly different pairs rightly, but its differences are about as far off as the measured ones are large. Against films' etch rates it's 27 kJ/mol (30%) off for Si, Ge and their compounds, and 44 (54%) too low for metals' oxides. It orders only 24 of 35 clear pairs of films rightly, and wrongly makes nitride faster than silica in dilute HF, and Ge slower than Si in H₂O₂.", "Water's own path also runs in such a bath, so a barrier above water's doesn't mean that this etchant slows the step."], "members": [{"member": "Si(OH)₃–NH₂", "note": "Associative.", "ωB97M-V": 44.3, "PBE0-D3(BJ)": 51.2, "r²SCAN-D4": 46.0, "LC-ωPBE-D3(BJ)": 45.9, "CCSD(T)": 48.2, "ωB97M-V in C-PCM": 36.4}, {"member": "Si(OH)₃–NHSiH₃", "note": "Associative. Its record lists a doubt.", "ωB97M-V": 53.4, "PBE0-D3(BJ)": 56.3, "r²SCAN-D4": 51.1, "LC-ωPBE-D3(BJ)": 53.1, "CCSD(T)": 56.9, "ωB97M-V in C-PCM": 53.7}], "agreement": {"margin": 4.0, "all methods": {"on_each_member's_sign": {"agree": 2, "disagree": 0}, "on_each_pair's_order": {"agree": 1, "disagree": 0}}, "PBE0-D3(BJ) against ωB97M-V": {"on_each_member's_sign": {"agree": 2, "disagree": 0}, "on_each_pair's_order": {"agree": 1, "disagree": 0}, "mean_difference": 4.9, "mean_absolute_difference_as_percent_of_the_mean_size": 10.0, "mean_absolute_difference_in_changes_between_members_as_percent_of_their_mean_size": 44.0}, "r²SCAN-D4 against ωB97M-V": {"on_each_member's_sign": {"agree": 2, "disagree": 0}, "on_each_pair's_order": {"agree": 1, "disagree": 0}, "mean_difference": -0.3, "mean_absolute_difference_as_percent_of_the_mean_size": 4.1, "mean_absolute_difference_in_changes_between_members_as_percent_of_their_mean_size": 44.0}, "LC-ωPBE-D3(BJ) against ωB97M-V": {"on_each_member's_sign": {"agree": 2, "disagree": 0}, "on_each_pair's_order": {"agree": 1, "disagree": 0}, "mean_difference": 0.65, "mean_absolute_difference_as_percent_of_the_mean_size": 1.9, "mean_absolute_difference_in_changes_between_members_as_percent_of_their_mean_size": 20.9}, "CCSD(T) against ωB97M-V": {"on_each_member's_sign": {"agree": 2, "disagree": 0}, "on_each_pair's_order": {"agree": 1, "disagree": 0}, "mean_difference": 3.7, "mean_absolute_difference_as_percent_of_the_mean_size": 7.6, "mean_absolute_difference_in_changes_between_members_as_percent_of_their_mean_size": 4.4}, "ωB97M-V in C-PCM against ωB97M-V": {"on_each_member's_sign": {"agree": 2, "disagree": 0}, "on_each_pair's_order": {"agree": 1, "disagree": 0}, "mean_difference": -3.8, "mean_absolute_difference_as_percent_of_the_mean_size": 8.4, "mean_absolute_difference_in_changes_between_members_as_percent_of_their_mean_size": 90.1}}}, {"quantity": "the path's highest free energy above the separate reactants at 25 °C, in kJ/mol", "methods_and_checks": ["Each cluster is a free molecule, whose name gives the bond that breaks after a dash, or as atoms 1 and 2 of its SMILES, and one step's rate isn't a film's etch rate. The functionals' values are def2-TZVPD single points by PySCF 2.15.1, in SMD water unless another continuum is named, on B3LYP-D4's structures, which a learned potential proposed, and with B3LYP-D4's vibrations. Any CCSD(T) is Psi4 1.11's DLPNO, with MP2's correction to the basis limit and ωB97M-V's solvation. The separate reactants are the cluster alone, and the etchant with its waters, each at 1 mol/L but for water, which is pure. Every method's barrier is along the path whose top is the lowest found by ωB97M-V, though it may start from a minimum beside that path, and every method's highest free energy is on that same path, which needn't be the lowest by the other methods. These calculations missed their check against measurements. ωB97M-V's barriers are 13 kJ/mol (17%) off on average for molecules in water, and order 49 of 53 clearly different pairs rightly, but its differences are about as far off as the measured ones are large. Against films' etch rates it's 27 kJ/mol (30%) off for Si, Ge and their compounds, and 44 (54%) too low for metals' oxides. It orders only 24 of 35 clear pairs of films rightly, and wrongly makes nitride faster than silica in dilute HF, and Ge slower than Si in H₂O₂.", "Water's own path also runs in such a bath, so a barrier above water's doesn't mean that this etchant slows the step."], "members": [{"member": "Si(OH)₃–NH₂", "ωB97M-V": 38.8, "PBE0-D3(BJ)": 42.1, "r²SCAN-D4": 34.7, "LC-ωPBE-D3(BJ)": 45.6, "CCSD(T)": 41.4, "ωB97M-V in C-PCM": 27.9}, {"member": "Si(OH)₃–NHSiH₃", "ωB97M-V": 34.1, "PBE0-D3(BJ)": 34.6, "r²SCAN-D4": 27.6, "LC-ωPBE-D3(BJ)": 37.1, "CCSD(T)": 36.4, "ωB97M-V in C-PCM": 28.5}], "agreement": {"margin": 4.0, "all methods": {"on_each_member's_sign": {"agree": 2, "disagree": 0}, "on_each_pair's_order": {"agree": 0, "disagree": 0, "too_close_to_tell": 1}}, "PBE0-D3(BJ) against ωB97M-V": {"on_each_member's_sign": {"agree": 2, "disagree": 0}, "on_each_pair's_order": {"agree": 1, "disagree": 0}, "mean_difference": 1.9, "mean_absolute_difference_as_percent_of_the_mean_size": 5.2, "mean_absolute_difference_in_changes_between_members_as_percent_of_their_mean_size": 59.6}, "r²SCAN-D4 against ωB97M-V": {"on_each_member's_sign": {"agree": 2, "disagree": 0}, "on_each_pair's_order": {"agree": 1, "disagree": 0}, "mean_difference": -5.3, "mean_absolute_difference_as_percent_of_the_mean_size": 14.5, "mean_absolute_difference_in_changes_between_members_as_percent_of_their_mean_size": 51.1}, "LC-ωPBE-D3(BJ) against ωB97M-V": {"on_each_member's_sign": {"agree": 2, "disagree": 0}, "on_each_pair's_order": {"agree": 1, "disagree": 0}, "mean_difference": 4.9, "mean_absolute_difference_as_percent_of_the_mean_size": 13.4, "mean_absolute_difference_in_changes_between_members_as_percent_of_their_mean_size": 80.9}, "CCSD(T) against ωB97M-V": {"on_each_member's_sign": {"agree": 2, "disagree": 0}, "on_each_pair's_order": {"agree": 1, "disagree": 0}, "mean_difference": 2.45, "mean_absolute_difference_as_percent_of_the_mean_size": 6.7, "mean_absolute_difference_in_changes_between_members_as_percent_of_their_mean_size": 6.4}, "ωB97M-V in C-PCM against ωB97M-V": {"on_each_member's_sign": {"agree": 2, "disagree": 0}, "on_each_pair's_order": {"agree": 0, "disagree": 0, "too_close_to_tell": 1}, "mean_difference": -8.25, "mean_absolute_difference_as_percent_of_the_mean_size": 22.6, "mean_absolute_difference_in_changes_between_members_as_percent_of_their_mean_size": 112.8}}}]}